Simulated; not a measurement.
{"formula": "Cs8BeZr6Br20", "space_group": "Fm-3m", "property": "orbital make-up of the electronic states", "method": {"name": "r²SCAN+rVV10, with Löwdin's projections of the states", "program": "our DFT code", "known_error": "In our tests on 61 crystals, our DFT code and VASP agreed within 0.05 eV on a centre and 1 point on a share nine times in ten, but another choice of orbitals often changes a share by 10 to 60% of itself, and typically moves a centre by 0.1 eV, or by 0.3 for an early metal's d and 0.7 for a metal's p."}, "notes": ["Our DFT code projects the states on free atoms' orbitals, made orthogonal by Löwdin's method, and our own script averages over energy, so counts and shares are approximate.", "A shell's centre is the mean energy of the middle 80% of its filled states, over all its element's atoms, and its marks are the means around their 10% and 90% points. Its count includes its share of the bonds, so a formally empty shell has one too.", "Energies are from the valence-band top, and states are counted down to −17 eV. A shell may have gaps between its marks, so its centre is a mean and needn't be a level. Weight in a distant band can pull a mark far out, and the centre too.", "The shares of the highest filled and the lowest empty state are means over any states that are degenerate with them. Those within 0.3 eV can differ, since a flatter band nearby can outweigh that state.", "The rest of the states lies in shells that aren't named, such as most elements' outer s, or in no orbital, as between the atoms. Most metals' empty p shells aren't projected on, so their neighbours' counts and shares take in part of that weight.", "The empty d shell of Cs isn't projected on, so the other atoms' shares take in part of that weight.", "These states are calculated without spin–orbit coupling, which would split Br 4p and Cs 5p.", "The remaining notes are on the crystal's structure and ground state.", "The gap of a halide in r²SCAN+rVV10 is typically 25 to 35% too narrow, by our tests."], "values": {"filled_shells": {"Cs 5p": {"electrons_per_atom": 6.0, "centre_eV": -8.75, "lower_mark_eV": -8.9, "upper_mark_eV": -8.5}, "Zr 4d": {"electrons_per_atom": 2.9, "centre_eV": -2.24, "lower_mark_eV": null, "upper_mark_eV": 0.0}, "Br 4p": {"electrons_per_atom": 5.5, "centre_eV": -3.63, "lower_mark_eV": -4.9, "upper_mark_eV": -2.5}}, "shares_within_0.3_eV_of_the_valence_band_top_percent": {"Zr 4d": 90, "Br 4p": 7, "the rest": 3}, "shares_within_0.3_eV_of_the_conduction_band_bottom_percent": {"Zr 4d": 74, "Br 4p": 18, "the rest": 8}, "shares_of_the_highest_filled_state_percent": {"Zr 4d": 90, "Br 4p": 8, "the rest": 2}, "shares_of_the_lowest_empty_state_percent": {"Zr 4d": 74, "Br 4p": 15, "the rest": 11}}, "structure": {"cell": {"a": 17.112}, "sites": [["Cs", "32f", 0.3607, 0.3607, 0.3607], ["Be", "4a", 0, 0, 0], ["Zr", "24e", 0.1394, 0, 0], ["Br", "8c", 0.25, 0.25, 0.25], ["Br", "24e", 0.307, 0, 0], ["Br", "48h", 0, 0.1592, 0.1592]], "relaxed_in": "r²SCAN+rVV10", "starting_structure": "a guess, made by putting other elements into another crystal's structure, and relaxing or resizing it with learned potentials"}, "ground_state": {"method": "r²SCAN+rVV10", "program": "our DFT code", "energy_above_hull_meV_per_atom": 0, "magnetic_order": "none"}, "notes_on_the_results": {"notes": ["Part of Zr 4d lies far down, among the s bands, which pull its lower mark down to −7.2 eV, so that isn't given as a value.", "The highest energy at which Cs 5p holds most of the states is −8.41 eV, and the next band begins 2.80 eV above that."]}, "run_times": {"this_property": ["Our DFT code, r²SCAN+rVV10 single point with density of states (35 atoms, 3×3×3 k-mesh, 6×6×6 k-mesh for the density of states): 60 s on 16 vCPUs (Intel Xeon)."]}}